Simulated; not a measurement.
{"material": "amorphous Si₅₉Al₂₇Y₁₄ oxynitride with 18% N", "family": "silicate, aluminate and oxynitride glasses", "design": {"Al": 27, "Mg": 0, "Sr": 0, "La": 0, "Y": 14, "Sc": 0, "Ta": 0, "Ti": 0, "nitrogen": 18}, "nominal_atomic_percent": {"Si": 22.29, "Al": 10.2, "Y": 5.29, "O": 51.02, "N": 11.2}, "method": "One small cell of this glass, which a learned potential quenched from the melt. r²SCAN in the DFT code relaxed the atoms without spin, in a cell whose volume the potential had set, and HSE06 was run on the result. A gap lies between a cell's highest filled and lowest empty levels at Γ, so tail and defect states count. The formation energy is from the elements' crystals and O₂ and N₂ molecules, with no correction. The quench is many orders of magnitude faster than any real melt's, and the glass has no hydrogen or pores, so a deposited film may be denser or lighter. This composition may crystallise, unmix or lose nitrogen when it is really melted.", "check_against_measurements": "None of these values has been checked against measurements.", "atoms_in_the_cell": {"Al": 8, "N": 10, "O": 41, "Si": 19, "Y": 4}, "shows_crystalline_order": false, "formation_energy_ev_per_atom": -2.653, "r2scan_gap_ev": 3.667, "hse06_gap_ev": 4.642, "relaxation": {"converged": true, "steps": 11, "energy_change_ev": -0.118, "largest_force_left_ev_per_angstrom": 0.026}, "structure_from_the_learned_potential": {"cubic_cell_side_angstrom": 10.202, "positions_angstrom": {"Al": [[4.088, 2.629, 3.411], [8.977, 5.465, 1.991], [0.475, 1.108, 3.218], [7.214, 7.154, 6.407], [2.887, 4.068, 0.885], [2.825, 1.058, 0.839], [6.339, 2.363, 6.967], [6.337, 6.633, 3.42]], "N": [[1.335, 7.893, 5.949], [3.278, 9.471, 1.18], [0.431, 8.794, 0.501], [9.652, 4.413, 8.356], [0.191, 5.375, 3.189], [1.622, 7.726, 2.847], [6.009, 7.55, 5.078], [2.478, 0.664, 6.848], [5.294, 7.434, 0.144], [3.6, 8.902, 4.887]], "O": [[2.076, 3.886, 7.075], [7.681, 6.536, 2.362], [0.998, 0.977, 1.448], [9.005, 4.025, 0.916], [6.338, 10.041, 4.041], [7.177, 0.804, 7.108], [9.919, 6.177, 0.327], [7.662, 5.538, 6.77], [4.904, 0.122, 8.283], [8.993, 0.628, 3.414], [1.423, 0.124, 4.325], [10.016, 4.378, 5.688], [7.084, 3.315, 8.176], [0.577, 2.717, 3.771], [3.852, 1.12, 4.233], [8.663, 8.104, 5.995], [1.365, 3.94, 0.046], [9.992, 7.632, 8.257], [4.518, 4.967, 6.729], [8.062, 8.03, 9.992], [3.475, 7.038, 8.367], [8.644, 0.582, 0.352], [2.659, 6.331, 4.506], [6.596, 7.829, 7.975], [6.792, 2.776, 5.355], [5.959, 5.037, 3.946], [5.905, 2.685, 2.961], [4.455, 2.426, 7.131], [2.768, 4.981, 2.34], [2.545, 7.029, 0.511], [3.52, 3.548, 4.784], [3.379, 2.495, 1.745], [5.967, 9.963, 0.931], [3.124, 1.632, 9.41], [0.686, 0.712, 9.051], [0.133, 2.167, 6.937], [8.337, 3.847, 3.585], [4.007, 4.958, 10.088], [10.015, 9.902, 6.852], [7.288, 5.605, 9.355], [5.183, 8.077, 2.726]], "Si": [[10.156, 8.227, 6.733], [3.582, 3.75, 6.361], [3.832, 6.527, 9.824], [1.782, 5.96, 3.109], [2.84, 0.275, 5.134], [6.746, 7.104, 9.469], [10.098, 4.505, 10.021], [9.694, 7.656, 9.849], [0.427, 3.771, 7.057], [1.962, 8.328, 1.283], [9.945, 4.035, 4.101], [6.746, 3.663, 4.028], [3.715, 1.132, 8.011], [0.028, 0.256, 0.266], [5.248, 8.844, 4.272], [4.868, 8.778, 1.187], [7.901, 4.684, 8.102], [2.091, 7.979, 4.475], [0.857, 0.821, 7.439]], "Y": [[8.173, 0.076, 5.377], [7.252, 1.015, 2.19], [3.867, 6.927, 6.369], [6.887, 9.991, 8.998]]}}, "structure_relaxed_by_dft": {"cubic_cell_side_angstrom": 10.202, "positions_angstrom": {"Al": [[4.081, 2.654, 3.43], [8.967, 5.416, 2.031], [0.463, 1.11, 3.216], [7.217, 7.157, 6.404], [2.914, 4.087, 0.874], [2.835, 1.055, 0.842], [6.334, 2.393, 6.957], [6.353, 6.613, 3.437]], "N": [[1.304, 7.903, 5.939], [3.279, 9.466, 1.181], [0.439, 8.794, 0.491], [9.657, 4.423, 8.359], [0.236, 5.354, 3.162], [1.685, 7.702, 2.841], [5.996, 7.533, 5.083], [2.456, 0.672, 6.837], [5.286, 7.442, 0.137], [3.594, 8.905, 4.872]], "O": [[2.074, 3.891, 7.085], [7.689, 6.513, 2.376], [0.996, 0.976, 1.433], [9.007, 4.026, 0.901], [6.325, 10.037, 4.039], [7.13, 0.812, 7.127], [9.929, 6.182, 0.314], [7.677, 5.544, 6.754], [4.855, 0.055, 8.269], [8.975, 0.65, 3.406], [1.422, 0.124, 4.298], [10.036, 4.393, 5.683], [7.098, 3.324, 8.162], [0.579, 2.707, 3.789], [3.854, 1.14, 4.252], [8.64, 8.142, 5.985], [1.371, 3.968, 0.074], [9.954, 7.675, 8.25], [4.533, 4.946, 6.778], [8.05, 8.027, 10.019], [3.494, 7.103, 8.367], [8.632, 0.578, 0.358], [2.637, 6.309, 4.537], [6.609, 7.808, 7.987], [6.861, 2.756, 5.353], [5.974, 5.023, 3.974], [5.921, 2.679, 2.978], [4.457, 2.399, 7.134], [2.853, 4.996, 2.346], [2.542, 7.009, 0.506], [3.511, 3.553, 4.812], [3.384, 2.497, 1.748], [5.936, 9.982, 0.93], [3.114, 1.618, 9.407], [0.644, 0.718, 9.043], [0.114, 2.185, 6.937], [8.358, 3.886, 3.561], [4.019, 4.96, 10.046], [9.987, 9.933, 6.834], [7.295, 5.599, 9.351], [5.198, 8.063, 2.721]], "Si": [[10.136, 8.255, 6.723], [3.579, 3.752, 6.391], [3.821, 6.533, 9.8], [1.829, 5.938, 3.111], [2.828, 0.276, 5.116], [6.751, 7.092, 9.491], [10.106, 4.515, 10.02], [9.682, 7.655, 9.851], [0.432, 3.786, 7.055], [1.969, 8.312, 1.278], [9.975, 4.045, 4.1], [6.778, 3.662, 4.028], [3.701, 1.107, 7.998], [0.016, 0.251, 0.267], [5.241, 8.825, 4.267], [4.867, 8.767, 1.188], [7.914, 4.696, 8.098], [2.095, 7.955, 4.485], [0.835, 0.836, 7.435]], "Y": [[8.152, 0.12, 5.385], [7.237, 0.993, 2.184], [3.864, 6.9, 6.388], [6.833, 9.954, 8.964]]}}, "run_times": ["a learned potential's quench at 7 K/ps in LAMMPS, 4 melts to a run, 4 runs (400 to 402 atoms): 4,199 to 4,332 s each on 4 vCPUs (AMD EPYC).", "a learned potential's quench of 6 small cells in LAMMPS (82 atoms): 236 s on 4 vCPUs (AMD EPYC).", "r²SCAN relaxation, 6 runs (82 atoms): 40 to 73 s each on 16 vCPUs (AMD EPYC, Intel Xeon).", "r²SCAN single point, 6 runs (82 atoms): 6 to 14 s each on 16 vCPUs (AMD EPYC, Intel Xeon).", "HSE06 single point, 6 runs (82 atoms): 13 to 26 s each on 16 vCPUs (AMD EPYC, Intel Xeon)."]}